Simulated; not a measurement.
{"material": "P6₃/mmc Mo₂GaC(0001) on P-4m2 Si₃Ge(112) [diamond structure (110)]", "family": "metals on semiconductors and insulators", "design": {"substrate": "Si3Ge", "film": "Mo2GaC", "fit": 1}, "method": "One abrupt interface between two stoichiometric slabs in vacuum, at 0 K, with the film strained to the substrate. Indices are on the axes of each space group's standard setting. Each crystal was relaxed beforehand in r²SCAN+rVV10 in VASP. The learned potential PET-MAD ranked its faces and endings, and with D3 chose the arrangement, and but for magnetic metals and some other magnets set the film's thinning and inner displacements and each slab's far face, which DFT holds as they are. r²SCAN+rVV10 in our DFT code (PAW, 480 eV, dipole correction) relaxed up to 6 Å on each side of the interface, and the same atoms of each slab alone, for up to three pairs of endings. The values are those of the pair with the highest work of separation less the cost of its two cuts, which is the potential's less what the bare slabs gain in DFT. Band edges are those of the unstrained bulk crystals in HSE06, plus any spin–orbit shift from r²SCAN in VASP, lined up by the atoms' potentials in each slab's middle, and followed to the interface along any field there.", "check_against_measurements": {"summary": "The barriers were compared with published measurements on 249 pairs, whatever face was measured and with a pair's two barriers related by its measured gap, and were 0.45 eV off for electrons and 0.53 for holes (root mean square), with the largest misses on wide gaps. Their differences between two substrates under one metal beat predicting none, though for electrons only narrowly without the gaps of over 5 eV, but those between two metals on one substrate didn't: they were 0.44 eV off against 0.38, though 70% of those measured at 0.2 eV or more had the right sign. The works were compared with those of 62 pairs, mostly from liquid drops on ceramics or glass and then raised by 28% (the median by which the solid metals' calculated surface energies exceed their liquids' measured surface tensions), and were 0.76 J/m² too high on average, most of all on nitrides, SiC and diamond, and their differences were worse than predicting none (1.04 against 0.54 J/m²). The dipole is unchecked. Where two metals' barriers were calculated to differ by 0.65 eV or more, the measured difference was typically a third of that, so a ranking of metals is the calculation's, and may not hold in real contacts. The 25 electron barriers that were calculated at 0.6 eV or less, with 1.5 eV or more for holes, were 0.5 eV too low on average. About a fifth of the library was added after this comparison: most of its magnets, ordered alloys and semimetals, every crystal of over 24 atoms, and those with Pr, Nd or a noble gas. Eleven electron barriers with those metals, seven of them Cr's, were then 0.77 eV off, or 0.43 without Cr on BN, which was 2.2 eV too low. Three more were stopped unfinished.", "properties": {"electron barrier": {"bar": "missed, with an error in a change of substrate of 0.63 eV, against a bar of 0.40 and 1.31 for predicting no change", "least_change_taken_as_resolved": "0.65 eV"}, "hole barrier": {"bar": "missed, with an error in a change of substrate of 0.80 eV, against a bar of 0.40 and 1.71 for predicting no change", "least_change_taken_as_resolved": "0.8 eV"}}, "failed": {"a barrier's change between two metals on one substrate": "an error of 0.44 eV, against a bar of 0.40 and 0.38 for predicting no change", "work of separation": "an error in a change of 1.04 J/m², against a bar of 0.45 and 0.54 for predicting no change"}}, "known_limit": "Against measurements of liquid metals on crystals with a gap, this method's works of separation did worse than predicting no change. They are those of ideal, clean faces, and can be many times the measured ones, above all on diamond, SiC and nitrides.", "warnings": ["Si₃Ge is a small ordered cell, which stands for a crystal whose mixed atoms are usually disordered. Its gap and band edges may differ from a random one's by a few tenths of an eV.", "Nothing tests how far the two crystals would react in time, or whether this interface could be grown. Other faces, endings or oxygen contents can give very different values."], "caution": "Some of these results are doubtful; see the notes after them.", "substrate": {"formula": "Si3Ge", "space_group": "P-4m2", "lattice_lengths_A": [3.868, 3.868, 5.496], "face": "(112)", "cells_in_the_ending": 1, "outer_planes_before_relaxing": "Si₃Ge, Si₃Ge at 2.0 Å", "on_the_relaxed_bare_face": "each element's outermost atom lies at a depth of 0.0 Å for Ge and 0.3 Å for Si", "hse06_gap_eV": 0.82, "r2scan_rvv10_gap_without_spin_orbit_coupling_eV": 0.47, "spin_orbit_coupling_included": true, "bare_ionisation_energy_eV": 5.24, "bare_electron_affinity_eV": 4.42}, "film": {"formula": "Mo2GaC", "space_group": "P6_3/mmc", "lattice_lengths_A": [3.046, 3.046, 13.104], "face": "(0001)", "cells_in_the_ending": 1, "outer_planes_before_relaxing": "Mo, C at 1.2 Å, Mo at 2.3 Å", "on_the_relaxed_bare_face": "each element's outermost atom lies at a depth of 0.0 Å for Mo, 1.0 Å for C and 4.2 Å for Ga", "note": "The lattice lengths are the unstrained crystal's, and the bare levels the strained film's.", "bare_work_function_eV": 4.66}, "fit": "10 cells of Mo₂GaC(0001) on 2 of Si₃Ge(112), with [1-100] along [1-10], in 84.8 Å² and 184 atoms; the film is strained by +3.7% and +1.8% in the plane and −3.6% along its normal", "values": {"electron_barrier_eV": 0.28, "hole_barrier_eV": 0.54, "work_of_separation_J_per_m2": 4.22, "shortest_distance_across_A": 2.46, "interface_dipole_eV": -0.04}, "standard_errors": {}, "definitions": {"electron_barrier_eV": "The substrate's conduction edge less the Fermi level.", "hole_barrier_eV": "The Fermi level less the substrate's valence edge.", "work_of_separation_J_per_m2": "The energy to part the interface into two relaxed slabs, with the film still strained.", "shortest_distance_across_A": "The shortest distance between an atom of the substrate and one of the film.", "interface_dipole_eV": "How far joining raises the film's levels against the substrate's, from where a common vacuum level puts them."}, "search": ["the learned potential PET-MAD, with D3's dispersion, relaxed 32 placings of 2 pairs of endings, and has a work of separation of 4.34 J/m² for this one", "Si₃Ge ends, before relaxing and in one cell of its face, in Si₃Ge, Si₃Ge at 2.0 Å", "Mo₂GaC ends, before relaxing and in one cell of its face, in Mo, C at 1.2 Å, Mo at 2.3 Å", "Si₃Ge's indices are on its ordered cell's axes, and its (112) is the (110) face of its parent diamond structure", "the far face of Si₃Ge, away from the interface, is capped with hydrogen, which the count of atoms includes"], "other_endings": [], "bonding": "shortest distance across 2.46 Å (Mo–Si, the film's atom first); contacts within 1.17 times their covalent radii and 0.7 Å of both atoms' shortest: Mo–Si 21.2 per nm² at 2.46–2.62 Å, Mo–Ge 7.1 per nm² at 2.54–2.81 Å", "structure": {"cell_A": [[5.47, 0.0, 0.0], [0.0, 15.509, 0.0], [0.0, 0.0, 50.4]], "symbols": "Si Ge Si Si Si Ge Si Si Si Ge Si Si Si Ge Si Si Si Ge Si Si Si Ge Si Si Si Ge Si Si Si Ge Si Si Si Ge Si Si Si Ge Si Si Si Ge Si Si Si Ge Si Si H H H H Si Ge Si Si Si Ge Si Si Si Ge Si Si Si Ge Si Si Si Ge Si Si Si Ge Si Si Si Ge Si Si Si Ge Si Si Si Ge Si Si Si Ge Si Si Si Ge Si Si Si Ge Si Si H H H H Ga Mo C Mo Ga Mo C Mo Ga Mo C Mo Ga Mo C Mo Ga Mo C Mo Ga Mo C Mo Ga Mo C Mo Ga Mo C Mo Ga Mo C Mo Ga Mo C Mo Ga Mo C Mo Ga Mo C Mo Ga Mo C Mo Ga Mo C Mo Ga Mo C Mo Ga Mo C Mo Ga Mo C Mo Ga Mo C Mo Ga Mo C Mo Ga Mo C Mo", "substrate_atoms": 104, "positions_from_the_learned_potential_A": [[1.41, 3.8, 8.8], [2.72, 5.78, 8.82], [2.72, 1.87, 8.84], [1.35, 7.72, 8.84], [4.11, 1.85, 10.72], [0.01, 3.82, 10.73], [5.47, 7.69, 10.75], [4.1, 5.77, 10.76], [1.37, 7.66, 12.65], [2.73, 1.87, 12.67], [2.74, 5.75, 12.68], [1.37, 3.84, 12.7], [4.1, 5.72, 14.59], [0.0, 7.68, 14.61], [0.0, 3.8, 14.61], [4.1, 1.89, 14.63], [1.37, 3.79, 16.53], [2.74, 5.75, 16.55], [2.74, 1.88, 16.55], [1.37, 7.71, 16.57], [4.1, 1.86, 18.47], [0.0, 3.82, 18.49], [0.0, 7.7, 18.49], [4.1, 5.78, 18.51], [1.37, 7.69, 20.41], [2.74, 1.89, 20.43], [2.74, 5.77, 20.43], [1.37, 3.85, 20.45], [4.1, 5.76, 22.35], [0.0, 7.72, 22.36], [0.0, 3.84, 22.36], [4.1, 1.92, 22.38], [1.37, 3.83, 24.28], [2.74, 5.79, 24.3], [2.74, 1.91, 24.3], [1.37, 7.75, 24.32], [4.06, 1.88, 26.24], [5.36, 3.85, 26.17], [5.46, 7.71, 26.24], [4.05, 5.81, 26.29], [1.39, 7.75, 28.12], [2.58, 1.97, 28.14], [2.56, 5.72, 28.13], [1.11, 3.87, 28.15], [3.21, 5.24, 30.31], [0.82, 15.14, 30.35], [0.01, 3.89, 30.28], [3.22, 2.53, 30.35], [0.53, 3.8, 7.59], [3.62, 5.8, 7.58], [3.58, 1.84, 7.61], [0.48, 7.72, 7.62], [1.41, 11.55, 8.8], [2.72, 13.53, 8.82], [2.72, 9.62, 8.84], [1.35, 15.47, 8.84], [4.11, 9.61, 10.72], [0.01, 11.57, 10.73], [5.47, 15.44, 10.75], [4.1, 13.53, 10.76], [1.37, 15.42, 12.65], [2.73, 9.63, 12.67], [2.74, 13.5, 12.68], [1.37, 11.59, 12.7], [4.1, 13.48, 14.59], [0.0, 15.44, 14.61], [0.0, 11.56, 14.61], [4.1, 9.64, 14.63], [1.37, 11.55, 16.53], [2.74, 13.51, 16.55], [2.74, 9.63, 16.55], [1.37, 15.46, 16.57], [4.1, 9.62, 18.47], [0.0, 11.58, 18.49], [5.47, 15.45, 18.49], [4.1, 13.54, 18.51], [1.37, 15.44, 20.41], [2.74, 9.65, 20.43], [2.74, 13.52, 20.43], [1.37, 11.61, 20.45], [4.1, 13.51, 22.35], [0.0, 15.47, 22.36], [0.0, 11.6, 22.36], [4.1, 9.68, 22.38], [1.37, 11.58, 24.28], [2.74, 13.54, 24.3], [2.74, 9.67, 24.3], [1.37, 15.5, 24.32], [4.16, 9.63, 26.18], [0.04, 11.59, 26.25], [0.01, 15.49, 26.25], [4.19, 13.56, 26.21], [1.46, 15.38, 28.11], [2.87, 9.67, 28.14], [2.92, 13.52, 28.13], [1.52, 11.64, 28.12], [3.76, 13.35, 30.34], [0.63, 7.84, 30.34], [1.03, 11.67, 30.38], [3.71, 9.94, 30.37], [0.53, 11.55, 7.59], [3.62, 13.56, 7.58], [3.58, 9.59, 7.61], [0.48, 15.48, 7.62], [1.06, 8.58, 42.82], [1.99, 10.12, 40.77], [2.91, 8.57, 39.65], [1.09, 8.57, 38.52], [2.0, 10.12, 36.51], [1.07, 8.58, 34.47], [2.86, 8.54, 33.35], [1.97, 10.11, 32.19], [1.06, 11.68, 42.82], [1.99, 13.23, 40.77], [2.91, 11.67, 39.65], [1.09, 11.67, 38.52], [2.0, 13.22, 36.51], [1.01, 11.68, 34.42], [2.83, 11.67, 33.3], [1.97, 13.26, 32.16], [3.8, 10.13, 42.82], [4.73, 11.67, 40.77], [0.17, 10.12, 39.65], [3.82, 10.12, 38.52], [4.74, 11.67, 36.51], [3.78, 10.15, 34.46], [0.12, 10.11, 33.31], [4.66, 11.66, 32.09], [1.06, 14.78, 42.82], [1.99, 0.82, 40.77], [2.91, 14.78, 39.65], [1.09, 14.78, 38.52], [2.0, 0.82, 36.51], [1.07, 14.77, 34.47], [2.87, 14.82, 33.35], [2.02, 0.9, 32.25], [3.8, 13.23, 42.82], [4.73, 14.78, 40.77], [0.17, 13.23, 39.65], [3.82, 13.23, 38.52], [4.74, 14.78, 36.51], [3.76, 13.2, 34.45], [0.11, 13.24, 33.31], [4.69, 14.76, 32.25], [1.06, 2.37, 42.82], [1.99, 3.92, 40.77], [2.91, 2.37, 39.65], [1.09, 2.37, 38.52], [2.0, 3.92, 36.51], [1.13, 2.37, 34.52], [2.94, 2.4, 33.43], [1.99, 3.91, 32.15], [3.8, 0.82, 42.82], [4.73, 2.37, 40.77], [0.17, 0.82, 39.65], [3.82, 0.82, 38.52], [4.74, 2.37, 36.51], [3.84, 0.81, 34.5], [0.19, 0.83, 33.35], [4.77, 2.41, 32.28], [1.06, 5.47, 42.82], [1.99, 7.02, 40.77], [2.91, 5.47, 39.65], [1.09, 5.47, 38.52], [2.0, 7.02, 36.51], [1.13, 5.47, 34.51], [2.96, 5.44, 33.4], [2.03, 6.92, 32.26], [3.8, 3.92, 42.82], [4.73, 5.47, 40.77], [0.17, 3.92, 39.65], [3.82, 3.92, 38.52], [4.74, 5.47, 36.51], [3.86, 3.93, 34.5], [0.21, 3.93, 33.43], [4.79, 5.47, 32.23], [3.8, 7.03, 42.82], [4.73, 8.57, 40.77], [0.17, 7.02, 39.65], [3.82, 7.02, 38.52], [4.74, 8.57, 36.51], [3.85, 7.03, 34.5], [0.2, 7.01, 33.37], [4.67, 8.59, 32.25]], "relaxed_positions_A": [[1.41, 3.8, 8.8], [2.72, 5.78, 8.82], [2.72, 1.87, 8.84], [1.35, 7.72, 8.84], [4.11, 1.85, 10.72], [0.01, 3.82, 10.73], [5.47, 7.69, 10.75], [4.1, 5.77, 10.76], [1.37, 7.66, 12.65], [2.73, 1.87, 12.67], [2.74, 5.75, 12.68], [1.37, 3.84, 12.7], [4.1, 5.72, 14.59], [0.0, 7.68, 14.61], [0.0, 3.8, 14.61], [4.1, 1.89, 14.63], [1.37, 3.79, 16.53], [2.74, 5.75, 16.55], [2.74, 1.88, 16.55], [1.37, 7.71, 16.57], [4.1, 1.86, 18.47], [0.0, 3.82, 18.49], [0.0, 7.7, 18.49], [4.1, 5.78, 18.51], [1.37, 7.69, 20.41], [2.74, 1.89, 20.43], [2.74, 5.77, 20.43], [1.37, 3.85, 20.45], [4.1, 5.76, 22.35], [0.0, 7.72, 22.36], [0.0, 3.84, 22.36], [4.1, 1.92, 22.38], [1.37, 3.83, 24.28], [2.74, 5.79, 24.3], [2.74, 1.91, 24.3], [1.37, 7.75, 24.32], [4.06, 1.89, 26.26], [5.37, 3.85, 26.19], [5.46, 7.73, 26.25], [4.05, 5.81, 26.3], [1.42, 7.8, 28.11], [2.58, 1.96, 28.16], [2.57, 5.74, 28.17], [1.1, 3.87, 28.2], [3.05, 5.51, 30.44], [0.83, 15.02, 30.36], [0.11, 3.87, 30.38], [3.06, 2.21, 30.45], [0.53, 3.8, 7.59], [3.62, 5.8, 7.58], [3.58, 1.84, 7.61], [0.48, 7.72, 7.62], [1.41, 11.55, 8.8], [2.72, 13.53, 8.82], [2.72, 9.62, 8.84], [1.35, 15.47, 8.84], [4.11, 9.61, 10.72], [0.01, 11.57, 10.73], [5.47, 15.44, 10.75], [4.1, 13.53, 10.76], [1.37, 15.42, 12.65], [2.73, 9.63, 12.67], [2.74, 13.5, 12.68], [1.37, 11.59, 12.7], [4.1, 13.48, 14.59], [0.0, 15.44, 14.61], [0.0, 11.56, 14.61], [4.1, 9.64, 14.63], [1.37, 11.55, 16.53], [2.74, 13.51, 16.55], [2.74, 9.63, 16.55], [1.37, 15.46, 16.57], [4.1, 9.62, 18.47], [0.0, 11.58, 18.49], [5.47, 15.45, 18.49], [4.1, 13.54, 18.51], [1.37, 15.44, 20.41], [2.74, 9.65, 20.43], [2.74, 13.52, 20.43], [1.37, 11.61, 20.45], [4.1, 13.51, 22.35], [0.0, 15.47, 22.36], [0.0, 11.6, 22.36], [4.1, 9.68, 22.38], [1.37, 11.58, 24.28], [2.74, 13.54, 24.3], [2.74, 9.67, 24.3], [1.37, 15.5, 24.32], [4.18, 9.66, 26.16], [0.05, 11.6, 26.24], [-0.0, 15.48, 26.25], [4.18, 13.54, 26.21], [1.44, 15.37, 28.11], [2.91, 9.69, 28.13], [2.9, 13.51, 28.13], [1.5, 11.62, 28.12], [3.71, 13.34, 30.36], [0.81, 8.18, 30.36], [0.93, 11.62, 30.38], [3.72, 9.89, 30.38], [0.53, 11.55, 7.59], [3.62, 13.56, 7.58], [3.58, 9.59, 7.61], [0.48, 15.48, 7.62], [0.99, 8.52, 42.86], [1.92, 10.07, 40.82], [2.84, 8.52, 39.69], [1.02, 8.52, 38.56], [1.93, 10.07, 36.55], [1.02, 8.55, 34.51], [2.83, 8.48, 33.37], [1.92, 10.03, 32.17], [0.99, 11.63, 42.86], [1.92, 13.17, 40.82], [2.84, 11.62, 39.69], [1.02, 11.62, 38.56], [1.93, 13.17, 36.55], [0.99, 11.63, 34.45], [2.77, 11.62, 33.32], [1.92, 13.21, 32.17], [3.73, 10.07, 42.86], [4.66, 11.62, 40.82], [0.1, 10.07, 39.69], [3.75, 10.07, 38.56], [4.67, 11.62, 36.55], [3.72, 10.1, 34.48], [0.07, 10.06, 33.35], [4.59, 11.62, 32.1], [0.99, 14.73, 42.86], [1.92, 0.77, 40.82], [2.84, 14.72, 39.69], [1.02, 14.72, 38.56], [1.93, 0.77, 36.55], [1.02, 14.69, 34.51], [2.83, 14.76, 33.37], [1.9, 0.79, 32.31], [3.73, 13.18, 42.86], [4.66, 14.72, 40.82], [0.1, 13.17, 39.69], [3.75, 13.17, 38.56], [4.67, 14.72, 36.55], [3.71, 13.13, 34.48], [0.06, 13.18, 33.35], [4.67, 14.69, 32.28], [0.99, 2.32, 42.86], [1.92, 3.87, 40.82], [2.84, 2.32, 39.69], [1.02, 2.32, 38.56], [1.93, 3.87, 36.55], [1.02, 2.32, 34.55], [2.83, 2.33, 33.44], [1.99, 3.87, 32.18], [3.73, 0.77, 42.86], [4.66, 2.32, 40.82], [0.1, 0.77, 39.69], [3.75, 0.77, 38.56], [4.67, 2.32, 36.55], [3.77, 0.75, 34.51], [0.1, 0.79, 33.39], [4.66, 2.4, 32.31], [0.99, 5.42, 42.86], [1.92, 6.97, 40.82], [2.84, 5.42, 39.69], [1.02, 5.42, 38.56], [1.93, 6.97, 36.55], [1.02, 5.41, 34.55], [2.83, 5.4, 33.44], [1.9, 6.93, 32.31], [3.73, 3.87, 42.86], [4.66, 5.42, 40.82], [0.1, 3.87, 39.69], [3.75, 3.87, 38.56], [4.67, 5.42, 36.55], [3.76, 3.86, 34.53], [0.16, 3.87, 33.47], [4.66, 5.33, 32.3], [3.73, 6.97, 42.86], [4.66, 8.52, 40.82], [0.1, 6.97, 39.69], [3.75, 6.97, 38.56], [4.67, 8.52, 36.55], [3.77, 6.99, 34.51], [0.1, 6.94, 33.4], [4.67, 8.54, 32.29]], "largest_force_eV_per_A": 0.057}, "notes_on_the_results": {"warnings": ["Alone, the slab of Si₃Ge has states deep in its gap, as a face that isn't fully reconstructed does. Its bare levels, the dipole and the work may therefore be far from a real surface's, and so may the line-up where the crystals hardly bond.", "The crystals have begun to react or mix, and the values include that. These atoms have lost at least half of their shortest bonds to their own crystal, and are bonded to the other: 2 Si of Si₃Ge (from Si to Mo) and 1 Si of Si₃Ge (from Ge to Mo)."]}, "run_times": ["structure search with the learned potential PET-MAD and D3 (184 atoms): 452 s on 16 vCPUs (AMD EPYC).", "r²SCAN+rVV10 potentials and edges of a bulk crystal in our DFT code (4 atoms): 4 s on 16 vCPUs (AMD EPYC).", "HSE06 band edges of a bulk crystal in our DFT code (4 atoms): 7 s on 16 vCPUs (AMD EPYC).", "r²SCAN+rVV10 relaxation of a slab in our DFT code, 3 runs (80 to 184 atoms): 100 to 2,784 s each on 16 vCPUs (Intel Xeon).", "r²SCAN+rVV10 single point of a slab in our DFT code, 3 runs (80 to 184 atoms): 44 to 305 s each on 16 vCPUs (AMD EPYC, Intel Xeon)."]}